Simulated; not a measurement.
{"property": "nucleation of a metal on a surface: a small cluster", "metal": "Ag", "atoms": 3, "substrate": "bare C54-TiSi₂(001)", "series": ["Ag clusters on bare C54-TiSi₂(001), by the number of atoms", "Clusters of 3 atoms on bare C54-TiSi₂(001), by the metal", "Clusters of 3 Ag atoms, by the substrate"], "slab": "The slab was cut from the bulk crystal, with 4 atomic layers. The lowest 2 are held at the bulk's places. Its cell has 96 atoms. This four-layer slab takes a slight (2×1) distortion, which is calculated and not a measured one. This clean face is only metastable. ", "method": "Plane-wave PAW DFT, with a dipole correction, a 3×3 k-mesh and 0.15 eV of Gaussian smearing, from which the energies are extrapolated to none. r²SCAN+rVV10 (cutoff 450 eV) chose the structures. RPBE (420 eV) and PBEsol (420 eV) relaxed those again wherever they give a value, with no wider search. All are on r²SCAN+rVV10's lattice. In the DFT code each final energy had a search for lower electronic states with collinear spins, which doesn't try every magnetic order. There is no spin–orbit, zero-point or thermal term, and no vibrations were calculated. The free atom is in each method's lowest state, which needn't be the real atom's.", "search": "The learned potentials PET-MAD-S v1.6.0 and PET-OMat-S v1.0.0 (with D3) and a third one relaxed 594 random, grown and altered starts, some of them as deep as the lone adatom, and any that split or came within 4.3 Å of its periodic image was dropped. r²SCAN+rVV10 at 450 eV on a 2×2 k-mesh shifted off Γ began to relax 12 of their low structures, and went on with 2, of which 1 had the full settings. A potential also chose some of the relaxations' steps, but every structure here ends on DFT's own forces (at most 0.06 eV/Å, or 0.08 in the other relaxed methods). The lone adatom was relaxed from a structure that another search had found.", "definitions": "On the learned potentials most of this metal's clusters break bonds of this surface, so flat and heaped ones aren't compared. The energies are of the lowest structure that was met by relaxing clusters onto the surface, and include any reaction, so the binding against free atoms is only a lower bound. A positive binding is a gain.", "known_errors": "This method missed our own marks against measurements. In r²SCAN+rVV10, dimers' binding on metals had a median error of 47% (0.09 eV; always guessing the measured median gives 34%), too strong in 6 of 14, with the right sign in 10 of 11 changes over 0.1 eV. Lone atoms' binding, nearly all on metals, had a median error of 26% (0.53 eV; always guessing the measured median gives 15%), too strong in 21 of 26, with the right sign in 48 of 62 changes over 0.1 eV. Whether the flat cluster of six is the lower gave the observed wetting in 50 of 59 pairs, and wrongly said 'wets' in 9 and 'does not wet' in 0, while guessing that metals alone are wetted gets 50. No nitride, silica or passivated face was among these. A search of twice the effort from another seed, on 5 random pairs of this sort, ended over 0.1 eV lower for 3 of 10 structures and as much higher for 1 (by at most 0.6 eV, or 4% of that one's binding against free atoms).", "doubts": ["Some of these results are doubtful; see the notes after them."], "energies_eV": {"binding per atom, against lone adatoms": {"r²SCAN+rVV10": -0.37, "RPBE": -0.15, "PBEsol": -0.21}, "energy per atom over the bulk metal": {"r²SCAN+rVV10": 0.32, "RPBE": 0.15, "PBEsol": 0.26}, "binding per atom, against free atoms": {"r²SCAN+rVV10": 2.85, "RPBE": 1.87, "PBEsol": 2.83}}, "agreement_on_the_sign": {"binding per atom, against lone adatoms": "all 3 methods agree"}, "structures_in_r²SCAN+rVV10": {"surface_cell_ang": [[12.55, 0.0], [-1.76, 12.49]], "lowest": {"shape": "planar", "distances_between_neighbours_ang": [2.76, 2.76], "each_atom's_nearest_in_the_slab_ang": ["Si 2.48, Si 2.50, Ti 2.78", "Ti 2.72, Si 3.10", "Si 2.46, Si 2.59, Si 2.64, Ti 2.77"], "heights_over_the_clean_slab's_highest_atom_but_H_ang": [1.79, 2.45, 0.84], "slab_bonds_parted": {"Si–Si": 3, "Si–Ti": 2}, "largest_move_of_a_slab_atom_but_H_ang": 1.63, "bader_charge_e": -0.74, "atoms'_Hirshfeld_moments_muB": [0.0, 0.0, 0.0], "moment_of_the_cell_muB": 0.0, "work_function_eV": 3.93, "binding_within_the_cluster_lifted_off_and_frozen_eV": 2.62, "binding_of_that_frozen_cluster_to_the_slab_eV": 5.94, "distance_to_its_periodic_image_ang": 9.6, "atoms_from_its_middle_ang": ["Ag 1.38 1.44 0.10", "Ag 0.38 -1.05 0.76", "Ag -1.76 -0.39 -0.85"], "nearest_slab_atoms_ang": ["Si -0.50 1.28 -2.13", "Si 3.12 1.53 -1.66", "Si -0.21 3.19 -0.73", "Si -4.10 0.28 -1.71", "Si -0.63 -2.62 -1.72", "Ti 1.27 -0.61 -1.77", "Ti -3.58 -2.28 -1.74", "Ti -1.17 -1.26 -3.83", "Ti -2.67 2.67 -1.74"]}}, "lone_adatom": {"binding_against_the_free_atom_eV": {"r²SCAN+rVV10": 3.22, "RPBE": 2.01, "PBEsol": 3.04}, "in_r²SCAN+rVV10": {"each_atom's_nearest_in_the_slab_ang": ["Si 2.62, Si 2.69, Si 2.76, Ti 2.89, Si 2.98, Ti 2.99"], "heights_over_the_clean_slab's_highest_atom_but_H_ang": [0.44], "slab_bonds_parted": {"Si–Si": 4, "Si–Ti": 4}, "largest_move_of_a_slab_atom_but_H_ang": 2.8, "bader_charge_e": -0.26, "atoms'_Hirshfeld_moments_muB": [0.0], "moment_of_the_cell_muB": 0.0, "work_function_eV": 4.03}}, "free_atom's_unpaired_electrons": {"r²SCAN+rVV10": 1.0, "RPBE": 1.0, "PBEsol": 1.0}, "bulk_metal_cohesive_energy_eV": {"r²SCAN+rVV10": 3.17, "RPBE": 2.02, "PBEsol": 3.09}, "clean_slab_in_r²SCAN+rVV10": {"work_function_eV": 3.84}, "other_runs": "Those of the lone adatom, the clean slab and the other references are in this pair's record of two atoms, and each smaller cluster's in its own.", "notes_on_the_results": {"doubts": ["Under the lone adatom, a slab atom over 4.5 Å away moved by 0.5 Å, so its energy may include a change of the surface itself.", "Under the lowest cluster, a slab atom over 4.5 Å away moved by 0.6 Å, so its energy may include a change of the surface itself.", "On the learned potentials, bonds of the slab parted under 81% of the clusters of four that were let down on it. Such structures are many, so a lower one may well have been missed, for the lone adatom too."]}, "run_times": ["relaxations with a learned potential, and not DFT, 2 runs (99 atoms): 10 to 20 s each on one shared H100.", "search for a cluster's structures on the learned potential PET-MAD-S v1.6.0 (99 atoms): 1,137 s on 8 vCPUs (AMD EPYC).", "search for a cluster's structures on the learned potential PET-OMat-S v1.0.0 (99 atoms): 548 s on 8 vCPUs (AMD EPYC).", "r²SCAN+rVV10 points of a first look at a cluster, in the DFT code, 4 runs (99 atoms): 11 to 23 s each on one H100.", "r²SCAN+rVV10 points of a first look at a cluster (first steps chosen on PET-OMat-S v1.0.0, corrected to them), in the DFT code, 4 runs (99 atoms): 19 to 24 s each on one H100.", "r²SCAN+rVV10 points of a first look at a cluster (first steps chosen on PET-MAD-S v1.6.0, corrected to them), in the DFT code, 4 runs (99 atoms): 22 to 39 s each on one H100.", "r²SCAN+rVV10 points that relax a cluster (first steps chosen on PET-MAD-S v1.6.0, corrected to them), in the DFT code (99 atoms): 22 s on one H100.", "r²SCAN+rVV10 points that relax a cluster, with the search for lower states (first steps chosen on PET-MAD-S v1.6.0, corrected to them), in the DFT code (99 atoms): 60 s on one H100.", "search for a cluster's structures at the lone adatom's depth, on the learned potential PET-MAD-S v1.6.0 (99 atoms): 192 s on 16 vCPUs (Intel Xeon).", "search for a cluster's structures at the lone adatom's depth, on the learned potential PET-OMat-S v1.0.0 (99 atoms): 110 s on 16 vCPUs (Intel Xeon).", "RPBE points that relax a cluster, with the search for lower states (first steps chosen on PET-MAD-S v1.6.0, corrected to them), in the DFT code (99 atoms): 38 s on one H100.", "PBEsol points that relax a cluster, with the search for lower states (first steps chosen on PET-MAD-S v1.6.0, corrected to them), in the DFT code (99 atoms): 38 s on one H100.", "r²SCAN+rVV10 single points of a cluster lifted off its slab, with the search for lower states, in the DFT code (3 atoms): 10 s on one H100."]}